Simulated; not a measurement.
{"formula": "BaTiPt", "space_group": "P4/nmm", "property": "plasma frequency and Fermi velocity", "method": {"name": "r²SCAN", "program": "The DFT code and BoltzTraP2 26.3.1", "known_error": "In our tests on 28 metals, its plasma frequencies missed the measured ones by 13% in the median and were mostly too high, most of all in the magnets Fe and FeSn, at 1.7 and 2.6 times the measured."}, "notes": ["BoltzTraP2 interpolated the bands from 315 irreducible k-points. The sums over the Fermi surface are at 300 K, without spin–orbit coupling. The plasma frequency is Drude's, unscreened. All electrons are taken to have one mean free path λ, which isn't calculated. Correlations that make electrons heavier are left out."], "structure": {"origin_choice": 2, "cell": {"a": 4.555, "c": 7.665}, "sites": [["Ba", "2c", 0.25, 0.25, 0.3531], ["Ti", "2a", 0.75, 0.25, 0], ["Pt", "2c", 0.25, 0.25, 0.8437]], "relaxed_in": "r²SCAN", "starting_structure": "a guess, made by putting other elements into a known structure and scaling its cell"}, "values": {"plasma_frequency_eV": 3.2, "rms_fermi_velocity_1e5_m_per_s": 2.92, "resistivity_times_mean_free_path_1e-16_ohm_m2": 14.9, "lowest_plasma_frequency_eV": 2.51, "highest_plasma_frequency_eV": 3.5, "resistivity_times_mean_free_path_along_best_axis_1e-16_ohm_m2": 12.7, "resistivity_times_mean_free_path_along_worst_axis_1e-16_ohm_m2": 23.3}, "ground_state": {"method": "r²SCAN", "program": "dft", "energy_above_hull_meV_per_atom": 113, "magnetic_order": "none"}, "notes_on_the_results": {"notes": ["The plasma frequency is 3.50 eV in the ab plane and 2.51 along c, with a root mean square of 3.20. On their own k-mesh, these sums have 1.22 states per eV and atom at the Fermi level.", "The resistivity times λ is 12.7 × 10⁻¹⁶ Ω m² in the ab plane and 23.3 along c, with a harmonic mean of 14.9."]}, "run_times": {"this_property": ["r²SCAN single point with band energies, 2 runs (6 atoms, 294 k-points): 13 s (bands at 60 k-points) and 14 s (bands at 129 k-points) on 4 vCPUs (AMD EPYC).", "r²SCAN single point with band energies, 3 runs (6 atoms, 294 k-points): from 6 s to 11 s (both of those: bands at 320 k-points) on 16 vCPUs (AMD EPYC), summing to 25 s.", "BoltzTraP2, band interpolation and Boltzmann transport, 3 runs (6 atoms, 4 bands): from 3 s (315 irreducible k-points) to 4 s (129 irreducible k-points) on 4 vCPUs (AMD EPYC), summing to 11 s.", "Together these used 9.2 vCPU-minutes."]}}